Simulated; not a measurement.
{"step": "Mo(cyclo[C(CH2)CHCHCHCHCH])* → Mo* + cyclo[C(CH2)CHCHCHCHCH]*", "face": "Mo(110)", "method": "r²SCAN+rVV10 single points in two plane-wave PAW programs, our DFT code and VASP 6.6.1 (at 600 eV, mostly on its GW or hard potentials, with real-space projectors and from a rough start in RPBE), on a saddle and the minima on its two sides, as rev-vdW-DF2 made them from a learned potential's path. They share the slab of 64 atoms, the k-mesh and the smearing. Both values are without spin, so that they can be compared. rev-vdW-DF2 found no moment at the saddle, though r²SCAN may have a lower, magnetic state. The minima needn't be the lowest states of the reactants and products, and a star marks what is adsorbed. This tests the programs, and says nothing of the functional's own error.", "bonded": {"before": "Mo to 4 Mo; C to 3 Mo (×2); C to 1 Mo (×3); C to 2 Mo (×2)", "top": "Mo to 4 Mo; C to 3 Mo (×2); C to 1 Mo (×3); C to 2 Mo (×2)", "after": "Mo to 4 Mo; C to 3 Mo (×2); C to 1 Mo (×3); C to 2 Mo (×2)"}, "top_above_the_minimum_before_it_eV": {"our DFT code": 0.149, "VASP": 0.149, "difference": "0.000 eV, 0.0% of their mean size"}, "top_above_the_minimum_after_it_eV": {"our DFT code": 0.547, "VASP": 0.545, "difference": "0.002 eV, 0.4% of their mean size"}, "run_times": ["r²SCAN+rVV10 single point on a slab in our DFT code, with a search for lower electronic states, 3 runs (79 atoms): 196 to 278 s each on 16 vCPUs (AMD EPYC)."]}